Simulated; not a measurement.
{"series": "Thermal ALD from Co(EtCp)2 and SiH2Cl2", "what_changes": "the film or its face", "about": "These values are gathered from the members' own records, and the series may have further members that aren't given here. A pair of members is compared in the methods that have both. The methods disagree on it if two put it in opposite orders, each by more than any stated margin, and it's otherwise too close to tell if one is within that margin. Signs are counted likewise. A percentage is null where the mean size is within the margin. Agreement between methods doesn't show that they're right.", "quantities": [{"quantity": "the lowest temperature at which the precursor by itself goes on depositing its metal, or a carbide, nitride, oxide or phosphide of it, in K", "methods_and_checks": ["Our own mean-field simulations of thermal ALD on one face of the film, every 25 °C from 50 to 650 °C, with rate constants from plane-wave DFT: rev-vdW-DF2's structures and vibrations, and each functional's single points. Doses are 10 Pa of the precursor for 2 s and 100 Pa of each co-reactant for 10 s. optB88-vdW is close kin to rev-vdW-DF2, and RPBE has no dispersion, which can give a molecule a false barrier to landing. The model has only the film's own surface and buries free carbon only where a quantity says so, so it can miss the decomposition that ends a real window. It assumes that by-products never return, so that an uphill cycle can run, that a dose of Si or B limits itself, and that just one layer of a compound film can react in a cycle, and mixes freely. It also assumes that H and a co-reactant's own species don't crowd the precursor's, though in DFT's layers they do. Many windows rest on that, so a note gives rev-vdW-DF2's value with shared crowding where it differs. Each cycle has its own list of steps, whose choice can change a carbon-bearing precursor's growth hundreds of times, and decide whether there is any. A full layer can jam, since a step's products need their whole size in it, which can give a false lack of growth. Growth can be very sensitive to those sizes: making one residue 7% smaller cut one cycle's a hundredfold, and giving fragments that differ only in H their own sizes, in place of one, moved some onsets by over 200 K, in several functionals alike. Growth counts as the film's where it's near its composition, the precursor doesn't go on depositing with its residues, and no one foreign solid stays favoured, with over one atom a nm² of its foreign elements on the face, through all the doses (in unlimited growth, the precursor's) of the last cycle, or of most of the last ones where they swing. One usually is after some dose, so a real film may be impure. Growth doesn't count as self-limited where a longer dose of the precursor, or of a co-reactant with Al or Zn, was found to raise the deposit steeply, to several layers. All four functionals put every checked deposition from a halide, a carbonyl or RuO4 too far uphill, by about half of its enthalpy's mean size, so a lack of growth, or etching, may be false even where they agree. This model missed our pass mark against published processes (70% of each outcome right, and temperatures within 50 K, better than guessing their median and 75% in order). So did an earlier version, whose cases guided its changes. It ran at its own doses, on flat faces, and is fitted to no case, but wasn't built blind to any. Growth counted, self-limited or not, at any temperature that the paper tried, unless one foreign solid stayed favoured. The figures are rev-vdW-DF2's. Its new cases are too few for a pass. Of 6 processes that grew the metal, it grew it in 3, but all of those are just old cases with one more dose. In 6 that grew an oxide or a nitride, it grew no metal, but nothing else either. For 7 precursors, its temperatures of decomposition were a mean 219 K from the published ones (42% of the absolute temperature; +162 K with its sign), or 120 K (23%; +40 K) if their carbon can become graphite, against 85 K for guessing their median. Many of the published ones are only upper bounds, and one is disputed. On the old cases, which are no test of the changes, it grew the metal in 19 of the 24 that did (RPBE in 4, and rev-vdW-DF2 in 2 if every adsorbate crowds every other), and wrongly in 3 of the 11 that didn't. It was off by 78 K (16%; +58 K) in 18 lowest reported temperatures of growth, against 47 K for guessing, and by 267 K (50%; +255 K) in 8 of decomposition, or 126 K (24%; +37 K) with graphite, against 86 K. Temperatures outside 50 to 650 °C count as those ends, and without graphite 9 of the 15 precursors didn't decompose below 650 °C. Most of the processes that grew the metal burn the ligands of Ru, Rh or Ir, and none confirms the model's growth from a chloride, or of a silicide or an aluminide. The model also missed our pass mark on published processes for Co, Cu, Ni, Pt, W and four nitrides, with no silicide or aluminide among them. They were listed beforehand, but the model was then changed after runs on closely related cycles, and a few weren't calculated. In rev-vdW-DF2 it grew the metal in 13 of 15 that did (7 if every adsorbate crowds every other, and 4 in RPBE), though two of those were only a Cu precursor's own decomposition. The count stayed at 13 until more of nitrogen's steps were added, which made it 14, but that came after these results had been seen, so the gain is no test. It grew the metal in just 2 of 12 more that had been set aside as poorer tests. It grew a conducting nitride in 2 of 10 that did, and only from 450 °C. Of 28 that gave an oxide, another nitride or nothing, it wrongly grew the conductor in 11 (4 with that crowding), and nothing in 14. With O₂ or O₃ as the only co-reactant, all 12 processes of Co, Cu, Ni and W really gave oxides, but it gave the metal in 7. It was off by a mean 122 K (23% of the absolute temperature; +89 K with its sign) in 11 lowest reported temperatures of growth, most of all on the nitrides, against 79 K for guessing their median. In 11 temperatures of decomposition, many only bounds and none on Cu or Ni, it was off by 264 K (51%; +264 K), or 135 K (26%; +84 K) with graphite, against 66 K. Those figures count as 650 °C the 2 that didn't grow below that, and the 7 that didn't decompose (1 with graphite)."], "members": [{"member": "CoSi₂(110)", "note": "No temperature can be given in rev-vdW-DF2, r²SCAN+rVV10 and RPBE. Any metal from the precursor by itself grows at this compound face's rates, though it would soon cover the face, so such growth may be false. The precursor's carbon has no sink in the model's main runs, so any that stays shuts the face, and limits the growth by assumption. A lack of deposition by the precursor alone, or a window's upper end, is therefore no sign that it's stable. In the other limit, if its carbon can also become graphite with no barrier, which may be too easy, the precursor alone first goes on depositing at 400 °C in rev-vdW-DF2. Only bare C atoms and chains become graphite, so any other fragments can jam the face, and delay that by over 100 K.", "optB88-vdW": 798.0}, {"member": "CoSi₂(111)", "note": "No temperature can be given in RPBE. With shared crowding, 698 K. Any metal from the precursor by itself grows at this compound face's rates, though it would soon cover the face, so such growth may be false. The precursor's carbon has no sink in the model's main runs, so any that stays shuts the face, and limits the growth by assumption. A lack of deposition by the precursor alone, or a window's upper end, is therefore no sign that it's stable. In the other limit, if its carbon can also become graphite with no barrier, which may be too easy, the precursor alone first goes on depositing at 350 °C in rev-vdW-DF2. Only bare C atoms and chains become graphite, so any other fragments can jam the face, and delay that by over 100 K.", "rev-vdW-DF2": 723.0, "r²SCAN+rVV10": 873.0, "optB88-vdW": 648.0}]}, {"quantity": "the lowest temperature at which one dose of the precursor by itself leaves a C atom a nm² in broken ligands, in K", "methods_and_checks": ["Our own mean-field simulations of thermal ALD on one face of the film, every 25 °C from 50 to 650 °C, with rate constants from plane-wave DFT: rev-vdW-DF2's structures and vibrations, and each functional's single points. Doses are 10 Pa of the precursor for 2 s and 100 Pa of each co-reactant for 10 s. optB88-vdW is close kin to rev-vdW-DF2, and RPBE has no dispersion, which can give a molecule a false barrier to landing. The model has only the film's own surface and buries free carbon only where a quantity says so, so it can miss the decomposition that ends a real window. It assumes that by-products never return, so that an uphill cycle can run, that a dose of Si or B limits itself, and that just one layer of a compound film can react in a cycle, and mixes freely. It also assumes that H and a co-reactant's own species don't crowd the precursor's, though in DFT's layers they do. Many windows rest on that, so a note gives rev-vdW-DF2's value with shared crowding where it differs. Each cycle has its own list of steps, whose choice can change a carbon-bearing precursor's growth hundreds of times, and decide whether there is any. A full layer can jam, since a step's products need their whole size in it, which can give a false lack of growth. Growth can be very sensitive to those sizes: making one residue 7% smaller cut one cycle's a hundredfold, and giving fragments that differ only in H their own sizes, in place of one, moved some onsets by over 200 K, in several functionals alike. Growth counts as the film's where it's near its composition, the precursor doesn't go on depositing with its residues, and no one foreign solid stays favoured, with over one atom a nm² of its foreign elements on the face, through all the doses (in unlimited growth, the precursor's) of the last cycle, or of most of the last ones where they swing. One usually is after some dose, so a real film may be impure. Growth doesn't count as self-limited where a longer dose of the precursor, or of a co-reactant with Al or Zn, was found to raise the deposit steeply, to several layers. All four functionals put every checked deposition from a halide, a carbonyl or RuO4 too far uphill, by about half of its enthalpy's mean size, so a lack of growth, or etching, may be false even where they agree. This model missed our pass mark against published processes (70% of each outcome right, and temperatures within 50 K, better than guessing their median and 75% in order). So did an earlier version, whose cases guided its changes. It ran at its own doses, on flat faces, and is fitted to no case, but wasn't built blind to any. Growth counted, self-limited or not, at any temperature that the paper tried, unless one foreign solid stayed favoured. The figures are rev-vdW-DF2's. Its new cases are too few for a pass. Of 6 processes that grew the metal, it grew it in 3, but all of those are just old cases with one more dose. In 6 that grew an oxide or a nitride, it grew no metal, but nothing else either. For 7 precursors, its temperatures of decomposition were a mean 219 K from the published ones (42% of the absolute temperature; +162 K with its sign), or 120 K (23%; +40 K) if their carbon can become graphite, against 85 K for guessing their median. Many of the published ones are only upper bounds, and one is disputed. On the old cases, which are no test of the changes, it grew the metal in 19 of the 24 that did (RPBE in 4, and rev-vdW-DF2 in 2 if every adsorbate crowds every other), and wrongly in 3 of the 11 that didn't. It was off by 78 K (16%; +58 K) in 18 lowest reported temperatures of growth, against 47 K for guessing, and by 267 K (50%; +255 K) in 8 of decomposition, or 126 K (24%; +37 K) with graphite, against 86 K. Temperatures outside 50 to 650 °C count as those ends, and without graphite 9 of the 15 precursors didn't decompose below 650 °C. Most of the processes that grew the metal burn the ligands of Ru, Rh or Ir, and none confirms the model's growth from a chloride, or of a silicide or an aluminide. The model also missed our pass mark on published processes for Co, Cu, Ni, Pt, W and four nitrides, with no silicide or aluminide among them. They were listed beforehand, but the model was then changed after runs on closely related cycles, and a few weren't calculated. In rev-vdW-DF2 it grew the metal in 13 of 15 that did (7 if every adsorbate crowds every other, and 4 in RPBE), though two of those were only a Cu precursor's own decomposition. The count stayed at 13 until more of nitrogen's steps were added, which made it 14, but that came after these results had been seen, so the gain is no test. It grew the metal in just 2 of 12 more that had been set aside as poorer tests. It grew a conducting nitride in 2 of 10 that did, and only from 450 °C. Of 28 that gave an oxide, another nitride or nothing, it wrongly grew the conductor in 11 (4 with that crowding), and nothing in 14. With O₂ or O₃ as the only co-reactant, all 12 processes of Co, Cu, Ni and W really gave oxides, but it gave the metal in 7. It was off by a mean 122 K (23% of the absolute temperature; +89 K with its sign) in 11 lowest reported temperatures of growth, most of all on the nitrides, against 79 K for guessing their median. In 11 temperatures of decomposition, many only bounds and none on Cu or Ni, it was off by 264 K (51%; +264 K), or 135 K (26%; +84 K) with graphite, against 66 K. Those figures count as 650 °C the 2 that didn't grow below that, and the 7 that didn't decompose (1 with graphite)."], "members": [{"member": "CoSi₂(110)", "note": "None up to 923 K in RPBE. Perhaps lower in rev-vdW-DF2, r²SCAN+rVV10 and optB88-vdW. Any metal from the precursor by itself grows at this compound face's rates, though it would soon cover the face, so such growth may be false. The precursor's carbon has no sink in the model's main runs, so any that stays shuts the face, and limits the growth by assumption. A lack of deposition by the precursor alone, or a window's upper end, is therefore no sign that it's stable. In the other limit, if its carbon can also become graphite with no barrier, which may be too easy, the precursor alone first goes on depositing at 400 °C in rev-vdW-DF2. Only bare C atoms and chains become graphite, so any other fragments can jam the face, and delay that by over 100 K.", "rev-vdW-DF2": 323.0, "r²SCAN+rVV10": 323.0, "optB88-vdW": 323.0}, {"member": "CoSi₂(111)", "note": "None up to 923 K in RPBE. Any metal from the precursor by itself grows at this compound face's rates, though it would soon cover the face, so such growth may be false. The precursor's carbon has no sink in the model's main runs, so any that stays shuts the face, and limits the growth by assumption. A lack of deposition by the precursor alone, or a window's upper end, is therefore no sign that it's stable. In the other limit, if its carbon can also become graphite with no barrier, which may be too easy, the precursor alone first goes on depositing at 350 °C in rev-vdW-DF2. Only bare C atoms and chains become graphite, so any other fragments can jam the face, and delay that by over 100 K.", "rev-vdW-DF2": 398.0, "r²SCAN+rVV10": 423.0, "optB88-vdW": 423.0}], "agreement": {"margin": 25.0, "all methods": {"on_each_member's_sign": {"agree": 2, "disagree": 0}, "on_each_pair's_order": {"agree": 1, "disagree": 0}}, "r²SCAN+rVV10 against rev-vdW-DF2": {"on_each_member's_sign": {"agree": 2, "disagree": 0}, "on_each_pair's_order": {"agree": 1, "disagree": 0}, "mean_difference": 12.5, "mean_absolute_difference_as_percent_of_the_mean_size": 3.5, "mean_absolute_difference_in_changes_between_members_as_percent_of_their_mean_size": 33.3}, "optB88-vdW against rev-vdW-DF2": {"on_each_member's_sign": {"agree": 2, "disagree": 0}, "on_each_pair's_order": {"agree": 1, "disagree": 0}, "mean_difference": 12.5, "mean_absolute_difference_as_percent_of_the_mean_size": 3.5, "mean_absolute_difference_in_changes_between_members_as_percent_of_their_mean_size": 33.3}}}, {"quantity": "the lowest temperature at which the precursor by itself goes on depositing if its carbon can also become graphite with no barrier, in K", "methods_and_checks": ["Our own mean-field simulations of thermal ALD on one face of the film, every 25 °C from 50 to 650 °C, with rate constants from plane-wave DFT: rev-vdW-DF2's structures and vibrations, and each functional's single points. Doses are 10 Pa of the precursor for 2 s and 100 Pa of each co-reactant for 10 s. optB88-vdW is close kin to rev-vdW-DF2, and RPBE has no dispersion, which can give a molecule a false barrier to landing. The model has only the film's own surface and buries free carbon only where a quantity says so, so it can miss the decomposition that ends a real window. It assumes that by-products never return, so that an uphill cycle can run, that a dose of Si or B limits itself, and that just one layer of a compound film can react in a cycle, and mixes freely. It also assumes that H and a co-reactant's own species don't crowd the precursor's, though in DFT's layers they do. Many windows rest on that, so a note gives rev-vdW-DF2's value with shared crowding where it differs. Each cycle has its own list of steps, whose choice can change a carbon-bearing precursor's growth hundreds of times, and decide whether there is any. A full layer can jam, since a step's products need their whole size in it, which can give a false lack of growth. Growth can be very sensitive to those sizes: making one residue 7% smaller cut one cycle's a hundredfold, and giving fragments that differ only in H their own sizes, in place of one, moved some onsets by over 200 K, in several functionals alike. Growth counts as the film's where it's near its composition, the precursor doesn't go on depositing with its residues, and no one foreign solid stays favoured, with over one atom a nm² of its foreign elements on the face, through all the doses (in unlimited growth, the precursor's) of the last cycle, or of most of the last ones where they swing. One usually is after some dose, so a real film may be impure. Growth doesn't count as self-limited where a longer dose of the precursor, or of a co-reactant with Al or Zn, was found to raise the deposit steeply, to several layers. All four functionals put every checked deposition from a halide, a carbonyl or RuO4 too far uphill, by about half of its enthalpy's mean size, so a lack of growth, or etching, may be false even where they agree. This model missed our pass mark against published processes (70% of each outcome right, and temperatures within 50 K, better than guessing their median and 75% in order). So did an earlier version, whose cases guided its changes. It ran at its own doses, on flat faces, and is fitted to no case, but wasn't built blind to any. Growth counted, self-limited or not, at any temperature that the paper tried, unless one foreign solid stayed favoured. The figures are rev-vdW-DF2's. Its new cases are too few for a pass. Of 6 processes that grew the metal, it grew it in 3, but all of those are just old cases with one more dose. In 6 that grew an oxide or a nitride, it grew no metal, but nothing else either. For 7 precursors, its temperatures of decomposition were a mean 219 K from the published ones (42% of the absolute temperature; +162 K with its sign), or 120 K (23%; +40 K) if their carbon can become graphite, against 85 K for guessing their median. Many of the published ones are only upper bounds, and one is disputed. On the old cases, which are no test of the changes, it grew the metal in 19 of the 24 that did (RPBE in 4, and rev-vdW-DF2 in 2 if every adsorbate crowds every other), and wrongly in 3 of the 11 that didn't. It was off by 78 K (16%; +58 K) in 18 lowest reported temperatures of growth, against 47 K for guessing, and by 267 K (50%; +255 K) in 8 of decomposition, or 126 K (24%; +37 K) with graphite, against 86 K. Temperatures outside 50 to 650 °C count as those ends, and without graphite 9 of the 15 precursors didn't decompose below 650 °C. Most of the processes that grew the metal burn the ligands of Ru, Rh or Ir, and none confirms the model's growth from a chloride, or of a silicide or an aluminide. The model also missed our pass mark on published processes for Co, Cu, Ni, Pt, W and four nitrides, with no silicide or aluminide among them. They were listed beforehand, but the model was then changed after runs on closely related cycles, and a few weren't calculated. In rev-vdW-DF2 it grew the metal in 13 of 15 that did (7 if every adsorbate crowds every other, and 4 in RPBE), though two of those were only a Cu precursor's own decomposition. The count stayed at 13 until more of nitrogen's steps were added, which made it 14, but that came after these results had been seen, so the gain is no test. It grew the metal in just 2 of 12 more that had been set aside as poorer tests. It grew a conducting nitride in 2 of 10 that did, and only from 450 °C. Of 28 that gave an oxide, another nitride or nothing, it wrongly grew the conductor in 11 (4 with that crowding), and nothing in 14. With O₂ or O₃ as the only co-reactant, all 12 processes of Co, Cu, Ni and W really gave oxides, but it gave the metal in 7. It was off by a mean 122 K (23% of the absolute temperature; +89 K with its sign) in 11 lowest reported temperatures of growth, most of all on the nitrides, against 79 K for guessing their median. In 11 temperatures of decomposition, many only bounds and none on Cu or Ni, it was off by 264 K (51%; +264 K), or 135 K (26%; +84 K) with graphite, against 66 K. Those figures count as 650 °C the 2 that didn't grow below that, and the 7 that didn't decompose (1 with graphite)."], "members": [{"member": "CoSi₂(110)", "note": "No temperature can be given in RPBE. With shared crowding, none. Any metal from the precursor by itself grows at this compound face's rates, though it would soon cover the face, so such growth may be false. The precursor's carbon has no sink in the model's main runs, so any that stays shuts the face, and limits the growth by assumption. A lack of deposition by the precursor alone, or a window's upper end, is therefore no sign that it's stable. In the other limit, if its carbon can also become graphite with no barrier, which may be too easy, the precursor alone first goes on depositing at 400 °C in rev-vdW-DF2. Only bare C atoms and chains become graphite, so any other fragments can jam the face, and delay that by over 100 K.", "rev-vdW-DF2": 673.0, "r²SCAN+rVV10": 648.0, "optB88-vdW": 698.0}, {"member": "CoSi₂(111)", "note": "No temperature can be given in RPBE. With shared crowding, none. Any metal from the precursor by itself grows at this compound face's rates, though it would soon cover the face, so such growth may be false. The precursor's carbon has no sink in the model's main runs, so any that stays shuts the face, and limits the growth by assumption. A lack of deposition by the precursor alone, or a window's upper end, is therefore no sign that it's stable. In the other limit, if its carbon can also become graphite with no barrier, which may be too easy, the precursor alone first goes on depositing at 350 °C in rev-vdW-DF2. Only bare C atoms and chains become graphite, so any other fragments can jam the face, and delay that by over 100 K.", "rev-vdW-DF2": 623.0, "r²SCAN+rVV10": 623.0, "optB88-vdW": 573.0}], "agreement": {"margin": 25.0, "all methods": {"on_each_member's_sign": {"agree": 2, "disagree": 0}, "on_each_pair's_order": {"agree": 0, "disagree": 0, "too_close_to_tell": 1}}, "r²SCAN+rVV10 against rev-vdW-DF2": {"on_each_member's_sign": {"agree": 2, "disagree": 0}, "on_each_pair's_order": {"agree": 0, "disagree": 0, "too_close_to_tell": 1}, "mean_difference": -12.5, "mean_absolute_difference_as_percent_of_the_mean_size": 1.9, "mean_absolute_difference_in_changes_between_members_as_percent_of_their_mean_size": 50.0}, "optB88-vdW against rev-vdW-DF2": {"on_each_member's_sign": {"agree": 2, "disagree": 0}, "on_each_pair's_order": {"agree": 1, "disagree": 0}, "mean_difference": -12.5, "mean_absolute_difference_as_percent_of_the_mean_size": 5.8, "mean_absolute_difference_in_changes_between_members_as_percent_of_their_mean_size": 150.0}}}, {"quantity": "the width of the film's window of self-limited growth up to 400 °C, in K (25 for each temperature in it)", "methods_and_checks": ["Our own mean-field simulations of thermal ALD on one face of the film, every 25 °C from 50 to 650 °C, with rate constants from plane-wave DFT: rev-vdW-DF2's structures and vibrations, and each functional's single points. Doses are 10 Pa of the precursor for 2 s and 100 Pa of each co-reactant for 10 s. optB88-vdW is close kin to rev-vdW-DF2, and RPBE has no dispersion, which can give a molecule a false barrier to landing. The model has only the film's own surface and buries free carbon only where a quantity says so, so it can miss the decomposition that ends a real window. It assumes that by-products never return, so that an uphill cycle can run, that a dose of Si or B limits itself, and that just one layer of a compound film can react in a cycle, and mixes freely. It also assumes that H and a co-reactant's own species don't crowd the precursor's, though in DFT's layers they do. Many windows rest on that, so a note gives rev-vdW-DF2's value with shared crowding where it differs. Each cycle has its own list of steps, whose choice can change a carbon-bearing precursor's growth hundreds of times, and decide whether there is any. A full layer can jam, since a step's products need their whole size in it, which can give a false lack of growth. Growth can be very sensitive to those sizes: making one residue 7% smaller cut one cycle's a hundredfold, and giving fragments that differ only in H their own sizes, in place of one, moved some onsets by over 200 K, in several functionals alike. Growth counts as the film's where it's near its composition, the precursor doesn't go on depositing with its residues, and no one foreign solid stays favoured, with over one atom a nm² of its foreign elements on the face, through all the doses (in unlimited growth, the precursor's) of the last cycle, or of most of the last ones where they swing. One usually is after some dose, so a real film may be impure. Growth doesn't count as self-limited where a longer dose of the precursor, or of a co-reactant with Al or Zn, was found to raise the deposit steeply, to several layers. All four functionals put every checked deposition from a halide, a carbonyl or RuO4 too far uphill, by about half of its enthalpy's mean size, so a lack of growth, or etching, may be false even where they agree. This model missed our pass mark against published processes (70% of each outcome right, and temperatures within 50 K, better than guessing their median and 75% in order). So did an earlier version, whose cases guided its changes. It ran at its own doses, on flat faces, and is fitted to no case, but wasn't built blind to any. Growth counted, self-limited or not, at any temperature that the paper tried, unless one foreign solid stayed favoured. The figures are rev-vdW-DF2's. Its new cases are too few for a pass. Of 6 processes that grew the metal, it grew it in 3, but all of those are just old cases with one more dose. In 6 that grew an oxide or a nitride, it grew no metal, but nothing else either. For 7 precursors, its temperatures of decomposition were a mean 219 K from the published ones (42% of the absolute temperature; +162 K with its sign), or 120 K (23%; +40 K) if their carbon can become graphite, against 85 K for guessing their median. Many of the published ones are only upper bounds, and one is disputed. On the old cases, which are no test of the changes, it grew the metal in 19 of the 24 that did (RPBE in 4, and rev-vdW-DF2 in 2 if every adsorbate crowds every other), and wrongly in 3 of the 11 that didn't. It was off by 78 K (16%; +58 K) in 18 lowest reported temperatures of growth, against 47 K for guessing, and by 267 K (50%; +255 K) in 8 of decomposition, or 126 K (24%; +37 K) with graphite, against 86 K. Temperatures outside 50 to 650 °C count as those ends, and without graphite 9 of the 15 precursors didn't decompose below 650 °C. Most of the processes that grew the metal burn the ligands of Ru, Rh or Ir, and none confirms the model's growth from a chloride, or of a silicide or an aluminide. The model also missed our pass mark on published processes for Co, Cu, Ni, Pt, W and four nitrides, with no silicide or aluminide among them. They were listed beforehand, but the model was then changed after runs on closely related cycles, and a few weren't calculated. In rev-vdW-DF2 it grew the metal in 13 of 15 that did (7 if every adsorbate crowds every other, and 4 in RPBE), though two of those were only a Cu precursor's own decomposition. The count stayed at 13 until more of nitrogen's steps were added, which made it 14, but that came after these results had been seen, so the gain is no test. It grew the metal in just 2 of 12 more that had been set aside as poorer tests. It grew a conducting nitride in 2 of 10 that did, and only from 450 °C. Of 28 that gave an oxide, another nitride or nothing, it wrongly grew the conductor in 11 (4 with that crowding), and nothing in 14. With O₂ or O₃ as the only co-reactant, all 12 processes of Co, Cu, Ni and W really gave oxides, but it gave the metal in 7. It was off by a mean 122 K (23% of the absolute temperature; +89 K with its sign) in 11 lowest reported temperatures of growth, most of all on the nitrides, against 79 K for guessing their median. In 11 temperatures of decomposition, many only bounds and none on Cu or Ni, it was off by 264 K (51%; +264 K), or 135 K (26%; +84 K) with graphite, against 66 K. Those figures count as 650 °C the 2 that didn't grow below that, and the 7 that didn't decompose (1 with graphite)."], "members": [{"member": "CoSi₂(110)", "note": "Any metal from the precursor by itself grows at this compound face's rates, though it would soon cover the face, so such growth may be false. The precursor's carbon has no sink in the model's main runs, so any that stays shuts the face, and limits the growth by assumption. A lack of deposition by the precursor alone, or a window's upper end, is therefore no sign that it's stable. In the other limit, if its carbon can also become graphite with no barrier, which may be too easy, the precursor alone first goes on depositing at 400 °C in rev-vdW-DF2. Only bare C atoms and chains become graphite, so any other fragments can jam the face, and delay that by over 100 K. Near or below the simulated amounts of SiCl*, DFT's layers rebuild the face or react, so their saturation is unsure, and a real face may go on reacting.", "rev-vdW-DF2": 0.0, "r²SCAN+rVV10": 0.0, "optB88-vdW": 0.0, "RPBE": 0.0}, {"member": "CoSi₂(111)", "note": "Any metal from the precursor by itself grows at this compound face's rates, though it would soon cover the face, so such growth may be false. The precursor's carbon has no sink in the model's main runs, so any that stays shuts the face, and limits the growth by assumption. A lack of deposition by the precursor alone, or a window's upper end, is therefore no sign that it's stable. In the other limit, if its carbon can also become graphite with no barrier, which may be too easy, the precursor alone first goes on depositing at 350 °C in rev-vdW-DF2. Only bare C atoms and chains become graphite, so any other fragments can jam the face, and delay that by over 100 K. ", "rev-vdW-DF2": 0.0, "r²SCAN+rVV10": 0.0, "optB88-vdW": 0.0, "RPBE": 0.0}], "agreement": {"margin": 25.0, "all methods but RPBE": {"on_each_member's_sign": {"agree": 0, "disagree": 0, "too_close_to_tell": 2}, "on_each_pair's_order": {"agree": 0, "disagree": 0, "too_close_to_tell": 1}}, "all methods": {"on_each_member's_sign": {"agree": 0, "disagree": 0, "too_close_to_tell": 2}, "on_each_pair's_order": {"agree": 0, "disagree": 0, "too_close_to_tell": 1}}, "r²SCAN+rVV10 against rev-vdW-DF2": {"on_each_member's_sign": {"agree": 0, "disagree": 0, "too_close_to_tell": 2}, "on_each_pair's_order": {"agree": 0, "disagree": 0, "too_close_to_tell": 1}, "mean_difference": 0.0, "mean_absolute_difference_as_percent_of_the_mean_size": null, "mean_absolute_difference_in_changes_between_members_as_percent_of_their_mean_size": null}, "optB88-vdW against rev-vdW-DF2": {"on_each_member's_sign": {"agree": 0, "disagree": 0, "too_close_to_tell": 2}, "on_each_pair's_order": {"agree": 0, "disagree": 0, "too_close_to_tell": 1}, "mean_difference": 0.0, "mean_absolute_difference_as_percent_of_the_mean_size": null, "mean_absolute_difference_in_changes_between_members_as_percent_of_their_mean_size": null}, "RPBE against rev-vdW-DF2": {"on_each_member's_sign": {"agree": 0, "disagree": 0, "too_close_to_tell": 2}, "on_each_pair's_order": {"agree": 0, "disagree": 0, "too_close_to_tell": 1}, "mean_difference": 0.0, "mean_absolute_difference_as_percent_of_the_mean_size": null, "mean_absolute_difference_in_changes_between_members_as_percent_of_their_mean_size": null}}}]}